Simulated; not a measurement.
{"series": "Single impacts of Ar at 25 eV on β-Si₃N₄(0001) with 6.0 F and 6.0 NH per nm², along the normal", "what_changes": "the aim", "about": "These values are gathered from the members' own records, and the series may have further members that aren't given here. A pair of members is compared in the methods that have both. The methods disagree on it if two put it in opposite orders, each by more than any stated margin, and it's otherwise too close to tell if one is within that margin. Signs are counted likewise. A percentage is null where the mean size is within the margin. Agreement between methods doesn't show that they're right.", "quantities": [{"quantity": "the share of its energy that the projectile takes away, in %", "methods_and_checks": ["Each value is from one trajectory of a neutral atom into a slab at rest, by Born–Oppenheimer dynamics in VASP in the functional that is named. It hasn't been checked against measurements. The periodic cells are small, which can change what leaves and the damage. Such cells were tested against much larger ones with Ar, on a learned potential. Where either cell lost an atom off its top, both lost as many in about 70%. The counts of broken bonds differed by 28% of their mean. Bonds are judged by distance."], "members": [{"member": "a point 0.1 Å from the highest Si atom", "note": "In r²SCAN: The Ar is reflected, and keeps 2.81 eV (11.2% of its energy). Nothing else leaves within 269 fs. No bond is left broken or new.", "r²SCAN": 11.2}, {"member": "point 1 of an evenly scattered sequence", "note": "In r²SCAN: The Ar is reflected, and keeps 2.45 eV (9.8% of its energy). Nothing else leaves within 266 fs. Once relaxed, atoms of the slab that have moved by over 1 Å: 1 H (it began 0.7 Å above the host's top). The furthest move is 3.94 Å. Bonds between its remaining atoms that are broken: 1 N–H. New ones: 1 N–H (1.05 Å). Its own record lists a doubt.", "r²SCAN": 9.8, "PBEsol": 8.7, "RPBE": 11.6}]}, {"quantity": "the projectile's greatest depth beneath the host's highest atom, in Å", "methods_and_checks": ["Each value is from one trajectory of a neutral atom into a slab at rest, by Born–Oppenheimer dynamics in VASP in the functional that is named. It hasn't been checked against measurements."], "members": [{"member": "a point 0.1 Å from the highest Si atom", "r²SCAN": -1.22}, {"member": "point 1 of an evenly scattered sequence", "note": "Its own record lists a doubt.", "r²SCAN": -0.22, "PBEsol": 0.23, "RPBE": -0.12}]}, {"quantity": "the greatest kinetic energy of any of the slab's atoms, in eV", "methods_and_checks": ["Each value is from one trajectory of a neutral atom into a slab at rest, by Born–Oppenheimer dynamics in VASP in the functional that is named. It hasn't been checked against measurements."], "members": [{"member": "a point 0.1 Å from the highest Si atom", "r²SCAN": 9.37}, {"member": "point 1 of an evenly scattered sequence", "note": "Its own record lists a doubt.", "r²SCAN": 4.61, "PBEsol": 4.89, "RPBE": 4.86}]}, {"quantity": "the potential energy at the step with the greatest force on the projectile, in eV", "methods_and_checks": ["Single points in VASP on structures from one r²SCAN trajectory for each member, counted from the slab at rest and the projectile far away. All the methods share those structures, and what an impact leaves is partly chance, so their agreement doesn't make a jump between members a trend. No such energy has been checked against a measurement."], "members": [{"member": "a point 0.1 Å from the highest Si atom", "r²SCAN": 6.78, "r²SCAN+rVV10": 6.65, "PBEsol": 6.4, "RPBE": 7.22}, {"member": "point 1 of an evenly scattered sequence", "note": "Its own record lists a doubt.", "r²SCAN": 11.66, "r²SCAN+rVV10": 11.47, "PBEsol": 10.92, "RPBE": 12.14, "HSE06": 11.79}], "agreement": {"margin": 0.2, "all methods": {"on_each_member's_sign": {"agree": 2, "disagree": 0}, "on_each_pair's_order": {"agree": 1, "disagree": 0}}, "r²SCAN+rVV10 against r²SCAN": {"on_each_member's_sign": {"agree": 2, "disagree": 0}, "on_each_pair's_order": {"agree": 1, "disagree": 0}, "mean_difference": -0.16, "mean_absolute_difference_as_percent_of_the_mean_size": 1.7, "mean_absolute_difference_in_changes_between_members_as_percent_of_their_mean_size": 1.2}, "PBEsol against r²SCAN": {"on_each_member's_sign": {"agree": 2, "disagree": 0}, "on_each_pair's_order": {"agree": 1, "disagree": 0}, "mean_difference": -0.56, "mean_absolute_difference_as_percent_of_the_mean_size": 6.1, "mean_absolute_difference_in_changes_between_members_as_percent_of_their_mean_size": 7.4}, "RPBE against r²SCAN": {"on_each_member's_sign": {"agree": 2, "disagree": 0}, "on_each_pair's_order": {"agree": 1, "disagree": 0}, "mean_difference": 0.46, "mean_absolute_difference_as_percent_of_the_mean_size": 5.0, "mean_absolute_difference_in_changes_between_members_as_percent_of_their_mean_size": 0.8}}}]}